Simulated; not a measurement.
{"series": "Re clusters on bare rutile TiO₂(110)", "what_changes": "the number of atoms", "about": "These values are gathered from the members' own records, and the series may have further members that aren't given here. A pair of members is compared in the methods that have both. The methods disagree on it if two put it in opposite orders, each by more than any stated margin, and it's otherwise too close to tell if one is within that margin. Signs are counted likewise. A percentage is null where the mean size is within the margin. Agreement between methods doesn't show that they're right.", "quantities": [{"quantity": "heaped less flat, for the whole cluster (positive if flat is lower), in eV", "methods_and_checks": ["Slab DFT in our DFT code, on the lowest flat and heaped clusters that a search with learned potentials and DFT found. Each semilocal method relaxed those, and any hybrid's or VASP's values are single points. A positive binding is a gain. One that breaks or much stretches a bond of the slab counts as reacted, and is used only where no other was found, or where most clusters react. A cluster is heaped if an atom sits on top of others, or stands over 1.2 Å above one and clearly further from the slab, so an upright one counts. Any other is called flat, and can be tilted, puckered or even three-dimensional. Either may be a saddle. This method missed our own marks against measurements. In r²SCAN+rVV10, dimers' binding on metals had a median error of 47% (0.09 eV; always guessing the measured median gives 34%), too strong in 6 of 14, with the right sign in 10 of 11 changes over 0.1 eV. Lone atoms' binding, nearly all on metals, had a median error of 26% (0.53 eV; always guessing the measured median gives 15%), too strong in 21 of 26, with the right sign in 48 of 62 changes over 0.1 eV. Whether the flat cluster of six is the lower gave the observed wetting in 50 of 59 pairs, and wrongly said 'wets' in 9 and 'does not wet' in 0, while guessing that metals alone are wetted gets 50. No nitride, silica or passivated face was among these. The search can miss a form's lowest cluster, and the slab, its mesh or a sheet's cell can be too small. A search of twice the effort from another seed, on 25 random pairs whose surface mostly stays intact, ended over 0.1 eV lower for 8 of 129 structures and as much higher for 1 (by at most 1.2 eV, or 11% of that one's binding against free atoms). It found 6 forms that the first hadn't, and missed 3. With a denser mesh (and a metal one layer thicker) or a wider sheet, the binding per atom of 12 clusters of four against free atoms moved by at most 0.09 eV (2%). Heaped less flat moved by at most 0.11 eV (10% of its mean size), but for one case whose new search missed the lowest heap, by 2.0 eV."], "members": [{"member": "2 atoms", "note": "Its own record lists doubts.", "r²SCAN+rVV10": 1.65, "PBEsol": 2.0, "rev-vdW-DF2": 1.65, "HSE06+D3(BJ)": 1.28}, {"member": "3 atoms", "note": "Its flat form's atoms differ in height by 1.1 Å, so that form isn't a level layer. Its own record lists doubts.", "r²SCAN+rVV10": -0.43, "PBEsol": -0.44, "rev-vdW-DF2": -0.47}, {"member": "4 atoms", "note": "Its own record lists doubts.", "r²SCAN+rVV10": -0.17, "PBEsol": -0.18, "rev-vdW-DF2": -0.02, "HSE06+D3(BJ)": 0.14}, {"member": "5 atoms", "note": "Its own record lists doubts.", "r²SCAN+rVV10": -1.88, "PBEsol": -1.94, "rev-vdW-DF2": -1.69}, {"member": "6 atoms", "note": "Its own record lists doubts.", "r²SCAN+rVV10": -2.08, "HSE06+D3(BJ)": -1.81}], "agreement": {"margin": 0.05, "all methods": {"on_each_member's_sign": {"agree": 4, "disagree": 1}, "on_each_pair's_order": {"agree": 8, "disagree": 0}}, "PBEsol against r²SCAN+rVV10": {"on_each_member's_sign": {"agree": 4, "disagree": 0}, "on_each_pair's_order": {"agree": 6, "disagree": 0}, "mean_difference": 0.0675, "mean_absolute_difference_as_percent_of_the_mean_size": 10.4, "mean_absolute_difference_in_changes_between_members_as_percent_of_their_mean_size": 11.3}, "rev-vdW-DF2 against r²SCAN+rVV10": {"on_each_member's_sign": {"agree": 3, "disagree": 0, "too_close_to_tell": 1}, "on_each_pair's_order": {"agree": 6, "disagree": 0}, "mean_difference": 0.075, "mean_absolute_difference_as_percent_of_the_mean_size": 9.2, "mean_absolute_difference_in_changes_between_members_as_percent_of_their_mean_size": 7.7}, "HSE06+D3(BJ) against r²SCAN+rVV10": {"on_each_member's_sign": {"agree": 2, "disagree": 1}, "on_each_pair's_order": {"agree": 3, "disagree": 0}, "mean_difference": 0.07, "mean_absolute_difference_as_percent_of_the_mean_size": 24.4, "mean_absolute_difference_in_changes_between_members_as_percent_of_their_mean_size": 18.2}}}, {"quantity": "binding of the last atom, against a lone adatom, in eV", "methods_and_checks": ["Slab DFT in our DFT code, on the lowest flat and heaped clusters that a search with learned potentials and DFT found. Each semilocal method relaxed those, and any hybrid's or VASP's values are single points. A positive binding is a gain. One that breaks or much stretches a bond of the slab counts as reacted, and is used only where no other was found, or where most clusters react. A cluster is heaped if an atom sits on top of others, or stands over 1.2 Å above one and clearly further from the slab, so an upright one counts. Any other is called flat, and can be tilted, puckered or even three-dimensional. Either may be a saddle. This method missed our own marks against measurements. In r²SCAN+rVV10, dimers' binding on metals had a median error of 47% (0.09 eV; always guessing the measured median gives 34%), too strong in 6 of 14, with the right sign in 10 of 11 changes over 0.1 eV. Lone atoms' binding, nearly all on metals, had a median error of 26% (0.53 eV; always guessing the measured median gives 15%), too strong in 21 of 26, with the right sign in 48 of 62 changes over 0.1 eV. Whether the flat cluster of six is the lower gave the observed wetting in 50 of 59 pairs, and wrongly said 'wets' in 9 and 'does not wet' in 0, while guessing that metals alone are wetted gets 50. No nitride, silica or passivated face was among these. The search can miss a form's lowest cluster, and the slab, its mesh or a sheet's cell can be too small. A search of twice the effort from another seed, on 25 random pairs whose surface mostly stays intact, ended over 0.1 eV lower for 8 of 129 structures and as much higher for 1 (by at most 1.2 eV, or 11% of that one's binding against free atoms). It found 6 forms that the first hadn't, and missed 3. With a denser mesh (and a metal one layer thicker) or a wider sheet, the binding per atom of 12 clusters of four against free atoms moved by at most 0.09 eV (2%). Heaped less flat moved by at most 0.11 eV (10% of its mean size), but for one case whose new search missed the lowest heap, by 2.0 eV."], "members": [{"member": "2 atoms", "note": "Its own record lists doubts.", "r²SCAN+rVV10": 3.15, "PBEsol": 3.1, "rev-vdW-DF2": 2.69, "HSE06+D3(BJ)": 3.87}, {"member": "3 atoms", "note": "Its flat form's atoms differ in height by 1.1 Å, so that form isn't a level layer. Its own record lists doubts.", "r²SCAN+rVV10": 2.72, "PBEsol": 2.67, "rev-vdW-DF2": 2.62}, {"member": "4 atoms", "note": "Its own record lists doubts.", "r²SCAN+rVV10": 3.12, "PBEsol": 3.04, "rev-vdW-DF2": 2.72}, {"member": "5 atoms", "note": "Its own record lists doubts.", "r²SCAN+rVV10": 3.23, "PBEsol": 3.45, "rev-vdW-DF2": 3.14}, {"member": "6 atoms", "note": "Its own record lists doubts.", "r²SCAN+rVV10": 3.17, "PBEsol": 3.29, "rev-vdW-DF2": 3.11}], "agreement": {"margin": 0.05, "all methods": {"on_each_member's_sign": {"agree": 5, "disagree": 0}, "on_each_pair's_order": {"agree": 6, "disagree": 0, "too_close_to_tell": 4}}, "PBEsol against r²SCAN+rVV10": {"on_each_member's_sign": {"agree": 5, "disagree": 0}, "on_each_pair's_order": {"agree": 7, "disagree": 0, "too_close_to_tell": 3}, "mean_difference": 0.032, "mean_absolute_difference_as_percent_of_the_mean_size": 3.4, "mean_absolute_difference_in_changes_between_members_as_percent_of_their_mean_size": 72.0}, "rev-vdW-DF2 against r²SCAN+rVV10": {"on_each_member's_sign": {"agree": 5, "disagree": 0}, "on_each_pair's_order": {"agree": 6, "disagree": 0, "too_close_to_tell": 4}, "mean_difference": -0.222, "mean_absolute_difference_as_percent_of_the_mean_size": 7.2, "mean_absolute_difference_in_changes_between_members_as_percent_of_their_mean_size": 103.7}}}, {"quantity": "energy per atom over the bulk metal, in eV", "methods_and_checks": ["Slab DFT in our DFT code, on the lowest flat and heaped clusters that a search with learned potentials and DFT found. Each semilocal method relaxed those, and any hybrid's or VASP's values are single points. A positive binding is a gain. One that breaks or much stretches a bond of the slab counts as reacted, and is used only where no other was found, or where most clusters react. A cluster is heaped if an atom sits on top of others, or stands over 1.2 Å above one and clearly further from the slab, so an upright one counts. Any other is called flat, and can be tilted, puckered or even three-dimensional. Either may be a saddle. This method missed our own marks against measurements. In r²SCAN+rVV10, dimers' binding on metals had a median error of 47% (0.09 eV; always guessing the measured median gives 34%), too strong in 6 of 14, with the right sign in 10 of 11 changes over 0.1 eV. Lone atoms' binding, nearly all on metals, had a median error of 26% (0.53 eV; always guessing the measured median gives 15%), too strong in 21 of 26, with the right sign in 48 of 62 changes over 0.1 eV. Whether the flat cluster of six is the lower gave the observed wetting in 50 of 59 pairs, and wrongly said 'wets' in 9 and 'does not wet' in 0, while guessing that metals alone are wetted gets 50. No nitride, silica or passivated face was among these. The search can miss a form's lowest cluster, and the slab, its mesh or a sheet's cell can be too small. A search of twice the effort from another seed, on 25 random pairs whose surface mostly stays intact, ended over 0.1 eV lower for 8 of 129 structures and as much higher for 1 (by at most 1.2 eV, or 11% of that one's binding against free atoms). It found 6 forms that the first hadn't, and missed 3. With a denser mesh (and a metal one layer thicker) or a wider sheet, the binding per atom of 12 clusters of four against free atoms moved by at most 0.09 eV (2%). Heaped less flat moved by at most 0.11 eV (10% of its mean size), but for one case whose new search missed the lowest heap, by 2.0 eV."], "members": [{"member": "2 atoms", "note": "Its own record lists doubts.", "r²SCAN+rVV10": 3.64, "PBEsol": 3.63, "rev-vdW-DF2": 3.52}, {"member": "3 atoms", "note": "Its flat form's atoms differ in height by 1.1 Å, so that form isn't a level layer. Its own record lists doubts.", "r²SCAN+rVV10": 3.26, "PBEsol": 3.26, "rev-vdW-DF2": 3.1}, {"member": "4 atoms", "note": "Its own record lists doubts.", "r²SCAN+rVV10": 2.97, "PBEsol": 2.98, "rev-vdW-DF2": 2.86}, {"member": "5 atoms", "note": "Its own record lists doubts.", "r²SCAN+rVV10": 2.77, "PBEsol": 2.73, "rev-vdW-DF2": 2.64}, {"member": "6 atoms", "note": "Its own record lists doubts.", "r²SCAN+rVV10": 2.65, "PBEsol": 2.59, "rev-vdW-DF2": 2.49}], "agreement": {"margin": 0.04, "all methods": {"on_each_member's_sign": {"agree": 5, "disagree": 0}, "on_each_pair's_order": {"agree": 10, "disagree": 0}}, "PBEsol against r²SCAN+rVV10": {"on_each_member's_sign": {"agree": 5, "disagree": 0}, "on_each_pair's_order": {"agree": 10, "disagree": 0}, "mean_difference": -0.02, "mean_absolute_difference_as_percent_of_the_mean_size": 0.8, "mean_absolute_difference_in_changes_between_members_as_percent_of_their_mean_size": 7.3}, "rev-vdW-DF2 against r²SCAN+rVV10": {"on_each_member's_sign": {"agree": 5, "disagree": 0}, "on_each_pair's_order": {"agree": 10, "disagree": 0}, "mean_difference": -0.136, "mean_absolute_difference_as_percent_of_the_mean_size": 4.4, "mean_absolute_difference_in_changes_between_members_as_percent_of_their_mean_size": 5.7}}}]}